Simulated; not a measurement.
{"material": "Fm-3m LaMg₃(100) on Im-3 IrAs₃(100)", "family": "metals on semiconductors and insulators", "design": {"substrate": "IrAs3", "film": "LaMg3", "fit": 1}, "method": "One abrupt interface between two stoichiometric slabs in vacuum, at 0 K, with the film strained to the substrate. Indices are on the axes of each space group's standard setting. Each crystal was relaxed beforehand in r²SCAN+rVV10 in VASP. The learned potential PET-MAD ranked its faces and endings, and with D3 chose the arrangement, and but for magnetic metals and some other magnets set the film's thinning and inner displacements and each slab's far face, which DFT holds as they are. r²SCAN+rVV10 in our DFT code (PAW, 480 eV, dipole correction) relaxed up to 6 Å on each side of the interface, and the same atoms of each slab alone, for up to three pairs of endings. The values are those of the pair with the highest work of separation less the cost of its two cuts, which is the potential's less what the bare slabs gain in DFT. Band edges are those of the unstrained bulk crystals in HSE06, plus any spin–orbit shift from r²SCAN in VASP, lined up by the atoms' potentials in each slab's middle, and followed to the interface along any field there.", "check_against_measurements": {"summary": "The barriers were compared with published measurements on 249 pairs, whatever face was measured and with a pair's two barriers related by its measured gap, and were 0.45 eV off for electrons and 0.53 for holes (root mean square), with the largest misses on wide gaps. Their differences between two substrates under one metal beat predicting none, though for electrons only narrowly without the gaps of over 5 eV, but those between two metals on one substrate didn't: they were 0.44 eV off against 0.38, though 70% of those measured at 0.2 eV or more had the right sign. The works were compared with those of 62 pairs, mostly from liquid drops on ceramics or glass and then raised by 28% (the median by which the solid metals' calculated surface energies exceed their liquids' measured surface tensions), and were 0.76 J/m² too high on average, most of all on nitrides, SiC and diamond, and their differences were worse than predicting none (1.04 against 0.54 J/m²). The dipole is unchecked. Where two metals' barriers were calculated to differ by 0.65 eV or more, the measured difference was typically a third of that, so a ranking of metals is the calculation's, and may not hold in real contacts. The 25 electron barriers that were calculated at 0.6 eV or less, with 1.5 eV or more for holes, were 0.5 eV too low on average. About a fifth of the library was added after this comparison: most of its magnets, ordered alloys and semimetals, every crystal of over 24 atoms, and those with Pr, Nd or a noble gas. Eleven electron barriers with those metals, seven of them Cr's, were then 0.77 eV off, or 0.43 without Cr on BN, which was 2.2 eV too low. Three more were stopped unfinished.", "properties": {"electron barrier": {"bar": "missed, with an error in a change of substrate of 0.63 eV, against a bar of 0.40 and 1.31 for predicting no change", "least_change_taken_as_resolved": "0.65 eV"}, "hole barrier": {"bar": "missed, with an error in a change of substrate of 0.80 eV, against a bar of 0.40 and 1.71 for predicting no change", "least_change_taken_as_resolved": "0.8 eV"}}, "failed": {"a barrier's change between two metals on one substrate": "an error of 0.44 eV, against a bar of 0.40 and 0.38 for predicting no change", "work of separation": "an error in a change of 1.04 J/m², against a bar of 0.45 and 0.54 for predicting no change"}}, "known_limit": "Against measurements of liquid metals on crystals with a gap, this method's works of separation did worse than predicting no change. They are those of ideal, clean faces, and can be many times the measured ones, above all on diamond, SiC and nitrides.", "warnings": ["Nothing tests how far the two crystals would react in time, or whether this interface could be grown. Other faces, endings or oxygen contents can give very different values."], "caution": "Some of these results are doubtful; see the notes after them.", "substrate": {"formula": "IrAs3", "space_group": "Im-3", "lattice_lengths_A": [8.492, 8.492, 8.492], "face": "(100)", "cells_in_the_ending": 1, "outer_planes_before_relaxing": "As₂, As₄ at 1.3 Å, Ir₄ at 2.1 Å, As₄ at 3.0 Å (the cut goes through a plane of As₄, and leaves it partly filled, with As₂)", "on_the_relaxed_bare_face": "each element's outermost atom lies at a depth of 0.0 Å for As and 2.4 Å for Ir", "hse06_gap_eV": 0.73, "r2scan_rvv10_gap_without_spin_orbit_coupling_eV": 0.4, "spin_orbit_coupling_included": true, "bare_ionisation_energy_eV": 4.78, "bare_electron_affinity_eV": 4.05}, "film": {"formula": "LaMg3", "space_group": "Fm-3m", "lattice_lengths_A": [7.47, 7.47, 7.47], "face": "(100)", "cells_in_the_ending": 1, "outer_planes_before_relaxing": "LaMg, Mg₂ at 1.9 Å", "on_the_relaxed_bare_face": "each element's outermost atom lies at a depth of 0.0 Å for La and 0.2 Å for Mg", "note": "The lattice lengths are the unstrained crystal's, and the bare levels the strained film's.", "bare_work_function_eV": 3.18}, "fit": "5 cells of LaMg₃(100) on 2 of IrAs₃(100), with [031] along [01-1], in 144.2 Å² and 272 atoms; the film is strained by +1.7% and +1.7% in the plane and −1.5% along its normal", "values": {"electron_barrier_eV": 1.03, "hole_barrier_eV": -0.3, "work_of_separation_J_per_m2": 2.86, "shortest_distance_across_A": 2.63, "interface_dipole_eV": -1.9}, "standard_errors": {"electron_barrier_eV": 0.3, "hole_barrier_eV": 0.3, "interface_dipole_eV": 0.3}, "definitions": {"electron_barrier_eV": "The substrate's conduction edge less the Fermi level.", "hole_barrier_eV": "The Fermi level less the substrate's valence edge.", "work_of_separation_J_per_m2": "The energy to part the interface into two relaxed slabs, with the film still strained.", "shortest_distance_across_A": "The shortest distance between an atom of the substrate and one of the film.", "interface_dipole_eV": "How far joining raises the film's levels against the substrate's, from where a common vacuum level puts them.", "standard_errors": "Rough allowances for tied endings, a field in a slab, charge in r²SCAN's bands or a semimetal's gap on the k-mesh. They aren't statistical, and leave out the method's own error."}, "search": ["the learned potential PET-MAD, with D3's dispersion, relaxed 32 placings of 2 pairs of endings, and has a work of separation of 3.05 J/m² for this one", "IrAs₃ ends, before relaxing and in one cell of its face, in As₂, As₄ at 1.3 Å, Ir₄ at 2.1 Å, As₄ at 3.0 Å (the cut goes through a plane of As₄, and leaves it partly filled, with As₂)", "LaMg₃ ends, before relaxing and in one cell of its face, in LaMg, Mg₂ at 1.9 Å"], "other_endings": ["in the same DFT with LaMg₃ ending in Mg₂, LaMg at 1.9 Å, which ranks 0.42 J/m² behind: electron barrier 0.99 eV, hole barrier −0.26 eV, dipole −1.60 eV and work of separation 2.45 J/m², with a bare work function of 3.44 eV for LaMg₃ and Mg–As nearest across (its joined cell's furthest atom, of Mg, moved 2.78 Å; less sure, for charge in r²SCAN's own bands, a negative barrier, states deep in a bare slab's gap, a rearranged joined cell and a rearranged bare slab)"], "bonding": "shortest distance across 2.63 Å (Mg–As, the film's atom first); contacts within 1.17 times their covalent radii and 0.7 Å of both atoms' shortest: Mg–As 11.1 per nm² at 2.63–3.04 Å, Mg–Ir 2.1 per nm² at 2.68–2.87 Å, La–As 14.6 per nm² at 2.88–3.30 Å, La–Ir 6.2 per nm² at 3.18–3.58 Å", "structure": {"cell_A": [[8.492, 8.492, 0.0], [-8.492, 8.492, 0.0], [0.0, 0.0, 53.76]], "symbols": "As As As As As As Ir Ir Ir Ir As As As As As As As As As As As As Ir Ir Ir Ir As As As As As As As As As As As As Ir Ir Ir Ir As As As As As As As As As As As As Ir Ir Ir Ir As As As As As As As As As As As As Ir Ir Ir Ir As As As As As As As As As As As As Ir Ir Ir Ir As As As As As As As As As As As As Ir Ir Ir Ir As As As As As As As As As As As As Ir Ir Ir Ir As As As As As As As As As As As As Ir Ir Ir Ir As As As As As As As As As As As As Ir Ir Ir Ir As As As As As As As As As As As As Ir Ir Ir Ir As As As As As As As As As As As As Ir Ir Ir Ir As As As As As As Mg Mg La Mg Mg Mg La Mg Mg Mg La Mg Mg Mg La Mg Mg Mg La Mg Mg Mg La Mg Mg Mg La Mg Mg Mg La Mg Mg Mg La Mg Mg Mg La Mg Mg Mg La Mg Mg Mg La Mg Mg Mg La Mg Mg Mg La Mg Mg Mg La Mg Mg Mg La Mg Mg Mg La Mg Mg Mg La Mg Mg Mg La Mg Mg Mg La Mg", "substrate_atoms": 192, "positions_from_the_learned_potential_A": [[-1.13, 11.41, 7.29], [1.12, 2.93, 7.29], [-5.45, 8.48, 8.64], [-3.05, 8.48, 8.64], [4.24, 5.4, 8.94], [-4.25, 11.61, 9.03], [2.17, 6.41, 9.53], [-2.13, 10.6, 9.43], [6.32, 6.41, 9.53], [-6.36, 10.61, 9.43], [-0.0, 15.77, 10.24], [-0.0, 1.24, 10.24], [1.26, 4.26, 10.25], [-1.26, 12.75, 10.25], [3.0, 7.23, 11.57], [-3.01, 9.78, 11.56], [5.49, 7.22, 11.57], [-5.48, 9.78, 11.56], [-1.28, 12.74, 12.74], [1.28, 4.24, 12.74], [0.0, 1.23, 12.83], [-0.0, 7.26, 12.83], [-2.12, 10.62, 13.66], [2.12, 6.37, 13.66], [2.12, 2.12, 13.66], [6.37, 6.37, 13.66], [-4.25, 11.51, 14.49], [4.25, 5.48, 14.49], [-2.95, 8.49, 14.55], [-5.54, 8.49, 14.55], [-1.23, 11.45, 15.78], [1.23, 5.54, 15.78], [1.23, 2.95, 15.78], [-1.23, 14.03, 15.78], [-5.54, 8.49, 17.01], [-2.95, 8.49, 17.01], [4.25, 5.48, 17.07], [-4.25, 11.51, 17.07], [2.12, 6.37, 17.9], [-2.12, 10.62, 17.9], [6.37, 6.37, 17.9], [2.12, 2.12, 17.9], [-0.0, 7.26, 18.73], [0.0, 1.23, 18.73], [1.29, 4.25, 18.79], [-1.29, 12.74, 18.79], [3.01, 7.2, 20.03], [-3.01, 9.79, 20.03], [5.48, 7.2, 20.03], [-5.48, 9.79, 20.03], [-1.29, 12.74, 21.26], [1.29, 4.25, 21.26], [0.0, 1.23, 21.32], [0.0, 7.26, 21.32], [-2.12, 10.62, 22.15], [2.12, 6.37, 22.15], [2.12, 2.12, 22.15], [6.37, 6.37, 22.15], [-4.25, 11.51, 22.98], [4.25, 5.48, 22.98], [-2.95, 8.49, 23.04], [2.95, 8.49, 23.04], [-1.23, 11.45, 24.27], [1.23, 5.54, 24.27], [1.23, 2.95, 24.27], [-1.23, 14.03, 24.27], [-5.54, 8.49, 25.51], [-2.95, 8.49, 25.51], [4.25, 5.48, 25.57], [-4.25, 11.51, 25.57], [2.12, 6.37, 26.4], [-2.12, 10.62, 26.4], [6.37, 6.37, 26.4], [2.12, 2.12, 26.4], [-0.0, 7.26, 27.21], [-0.01, 1.23, 27.14], [1.26, 4.25, 27.27], [-1.29, 12.74, 27.29], [3.06, 7.17, 28.46], [-3.0, 9.81, 28.52], [5.51, 7.2, 28.56], [-5.48, 9.8, 28.5], [-1.31, 12.74, 29.79], [1.28, 4.23, 29.75], [-0.02, 1.24, 29.74], [0.02, 7.26, 29.78], [-2.09, 10.59, 30.62], [2.15, 6.4, 30.56], [-6.38, 10.55, 30.59], [-2.06, 14.88, 30.67], [-4.28, 11.49, 31.3], [4.27, 5.41, 31.44], [-2.84, 8.56, 31.71], [3.07, 8.5, 31.31], [1.59, 7.28, 32.93], [-1.08, 13.95, 32.82], [-1.13, 2.92, 7.29], [1.12, 11.42, 7.29], [3.05, 8.48, 8.64], [5.44, 8.48, 8.64], [-4.25, 5.4, 8.94], [4.24, 11.61, 9.03], [-6.32, 6.41, 9.53], [6.36, 10.6, 9.43], [-2.17, 6.41, 9.53], [2.13, 10.61, 9.43], [-0.0, 7.28, 10.24], [-0.0, 9.73, 10.24], [1.26, 12.75, 10.25], [-1.26, 4.26, 10.25], [-5.49, 7.23, 11.57], [5.48, 9.78, 11.56], [-3.01, 7.22, 11.57], [3.01, 9.78, 11.56], [-1.28, 4.24, 12.74], [1.28, 12.73, 12.74], [0.0, 9.73, 12.83], [0.0, 15.75, 12.83], [-2.12, 2.12, 13.66], [2.12, 14.86, 13.66], [2.12, 10.62, 13.66], [-2.12, 6.37, 13.66], [4.25, 11.51, 14.49], [-4.25, 5.48, 14.49], [5.54, 8.49, 14.55], [2.95, 8.49, 14.55], [-1.23, 2.95, 15.78], [1.23, 14.03, 15.78], [1.23, 11.45, 15.78], [-1.23, 5.54, 15.78], [2.95, 8.49, 17.01], [5.54, 8.49, 17.01], [-4.25, 5.48, 17.07], [4.25, 11.51, 17.07], [2.12, 14.86, 17.9], [-2.12, 2.12, 17.9], [-2.12, 6.37, 17.9], [2.12, 10.62, 17.9], [0.0, 15.75, 18.73], [0.0, 9.73, 18.73], [1.29, 12.74, 18.79], [-1.29, 4.25, 18.79], [-5.48, 7.2, 20.03], [5.48, 9.79, 20.03], [-3.01, 7.2, 20.03], [3.01, 9.79, 20.03], [-1.29, 4.25, 21.26], [1.29, 12.74, 21.26], [0.0, 9.73, 21.32], [0.0, 15.75, 21.32], [6.37, 10.62, 22.15], [2.12, 14.86, 22.15], [2.12, 10.62, 22.15], [-2.12, 6.37, 22.15], [4.25, 11.51, 22.98], [-4.25, 5.48, 22.98], [5.54, 8.49, 23.04], [-5.54, 8.49, 23.04], [-1.23, 2.95, 24.27], [1.23, 14.03, 24.27], [1.23, 11.45, 24.27], [-1.23, 5.54, 24.27], [2.95, 8.49, 25.51], [5.54, 8.49, 25.51], [-4.25, 5.48, 25.57], [4.25, 11.51, 25.57], [2.12, 14.86, 26.4], [6.37, 10.62, 26.4], [-2.12, 6.37, 26.4], [2.12, 10.62, 26.4], [-0.0, 15.76, 27.12], [0.0, 9.71, 27.18], [1.29, 12.74, 27.29], [-1.32, 4.24, 27.33], [-5.48, 7.25, 28.48], [5.52, 9.79, 28.57], [-2.98, 7.27, 28.5], [3.05, 9.78, 28.48], [-1.27, 4.2, 29.83], [1.3, 12.73, 29.78], [0.04, 9.71, 29.77], [0.02, 15.71, 29.69], [6.4, 10.55, 30.7], [-6.36, 6.39, 30.6], [2.17, 10.6, 30.59], [-2.11, 6.4, 30.6], [4.28, 11.63, 31.5], [-4.22, 5.17, 30.2], [5.54, 8.51, 31.83], [-5.49, 8.48, 31.55], [1.39, 13.95, 32.9], [-1.23, 5.5, 32.82], [1.86, 7.21, 46.47], [5.25, 8.91, 46.47], [4.4, 6.36, 44.55], [2.7, 9.76, 44.59], [5.25, 8.91, 42.74], [1.86, 7.21, 42.74], [2.7, 9.76, 40.96], [4.4, 6.36, 40.96], [1.85, 7.21, 39.12], [5.25, 8.91, 39.12], [4.47, 6.46, 37.29], [2.67, 9.78, 37.3], [5.77, 8.81, 35.11], [1.73, 7.04, 35.57], [2.81, 10.08, 33.73], [4.26, 6.43, 33.93], [-1.54, 14.01, 46.47], [-6.64, 7.21, 46.47], [1.01, 13.16, 44.55], [7.8, 8.06, 44.59], [-6.64, 7.21, 42.74], [-1.54, 14.0, 42.74], [7.8, 8.06, 40.96], [1.0, 13.16, 40.96], [-1.55, 14.01, 39.12], [-6.64, 7.21, 39.12], [0.99, 13.12, 37.36], [7.87, 8.06, 37.38], [-6.69, 7.13, 35.31], [-1.45, 14.34, 35.4], [0.03, 16.85, 32.47], [0.14, 11.45, 32.14], [0.16, 2.12, 46.47], [3.55, 3.81, 46.47], [-5.79, 9.76, 44.55], [1.01, 4.66, 44.59], [3.55, 3.82, 42.74], [0.16, 2.12, 42.74], [1.0, 4.67, 40.96], [-5.79, 9.76, 40.96], [0.15, 2.12, 39.12], [3.55, 3.82, 39.12], [-5.79, 9.71, 37.26], [0.88, 4.63, 37.38], [3.32, 3.94, 35.7], [0.16, 2.02, 35.34], [1.5, 4.25, 32.79], [-5.65, 9.79, 33.86], [-3.24, 8.91, 46.47], [0.15, 10.6, 46.47], [-0.69, 8.06, 44.55], [-2.39, 11.45, 44.59], [0.16, 10.61, 42.74], [-3.24, 8.91, 42.74], [-2.4, 11.46, 40.96], [-0.7, 8.06, 40.96], [-3.24, 8.91, 39.12], [0.15, 10.61, 39.12], [-0.72, 8.12, 37.4], [-2.42, 11.49, 37.32], [0.01, 10.64, 35.45], [-3.25, 8.73, 35.52], [-2.69, 11.55, 33.72], [-0.81, 8.2, 33.68], [3.55, 12.31, 46.47], [-1.54, 5.51, 46.47], [-2.39, 2.97, 44.55], [-4.09, 6.36, 44.59], [-1.54, 5.52, 42.74], [3.56, 12.31, 42.74], [-4.09, 6.36, 40.96], [-2.4, 2.97, 40.96], [3.55, 12.31, 39.12], [-1.55, 5.51, 39.12], [-2.41, 2.87, 37.25], [-4.07, 6.4, 37.38], [-1.48, 5.56, 35.42], [3.67, 12.6, 35.66], [-4.15, 6.22, 33.06], [-2.17, 3.01, 33.42]], "relaxed_positions_A": [[-1.13, 11.41, 7.29], [1.12, 2.93, 7.29], [-5.45, 8.48, 8.64], [-3.05, 8.48, 8.64], [4.24, 5.4, 8.94], [-4.25, 11.61, 9.03], [2.17, 6.41, 9.53], [-2.13, 10.6, 9.43], [6.32, 6.41, 9.53], [-6.36, 10.61, 9.43], [-0.0, 15.77, 10.24], [-0.0, 1.24, 10.24], [1.26, 4.26, 10.25], [-1.26, 12.75, 10.25], [3.0, 7.23, 11.57], [-3.01, 9.78, 11.56], [5.49, 7.22, 11.57], [-5.48, 9.78, 11.56], [-1.28, 12.74, 12.74], [1.28, 4.24, 12.74], [0.0, 1.23, 12.83], [0.0, 7.26, 12.83], [-2.12, 10.62, 13.66], [2.12, 6.37, 13.66], [2.12, 2.12, 13.66], [6.37, 6.37, 13.66], [-4.25, 11.51, 14.49], [4.25, 5.48, 14.49], [-2.95, 8.49, 14.55], [-5.54, 8.49, 14.55], [-1.23, 11.45, 15.78], [1.23, 5.54, 15.78], [1.23, 2.95, 15.78], [-1.23, 14.03, 15.78], [-5.54, 8.49, 17.01], [-2.95, 8.49, 17.01], [4.25, 5.48, 17.07], [-4.25, 11.51, 17.07], [2.12, 6.37, 17.9], [-2.12, 10.62, 17.9], [6.37, 6.37, 17.9], [2.12, 2.12, 17.9], [0.0, 7.26, 18.73], [0.0, 1.23, 18.73], [1.29, 4.25, 18.79], [-1.29, 12.74, 18.79], [3.01, 7.2, 20.03], [-3.01, 9.79, 20.03], [5.48, 7.2, 20.03], [-5.48, 9.79, 20.03], [-1.29, 12.74, 21.26], [1.29, 4.25, 21.26], [0.0, 1.23, 21.32], [0.0, 7.26, 21.32], [-2.12, 10.62, 22.15], [2.12, 6.37, 22.15], [2.12, 2.12, 22.15], [6.37, 6.37, 22.15], [-4.25, 11.51, 22.98], [4.25, 5.48, 22.98], [-2.95, 8.49, 23.04], [2.95, 8.49, 23.04], [-1.23, 11.45, 24.27], [1.23, 5.54, 24.27], [1.23, 2.95, 24.27], [-1.23, 14.03, 24.27], [-5.54, 8.49, 25.51], [-2.95, 8.49, 25.51], [4.25, 5.48, 25.57], [-4.25, 11.51, 25.57], [2.12, 6.37, 26.4], [-2.12, 10.62, 26.4], [6.37, 6.37, 26.4], [2.12, 2.12, 26.4], [-0.0, 7.27, 27.21], [-0.0, 1.24, 27.18], [1.27, 4.25, 27.3], [-1.29, 12.74, 27.32], [3.05, 7.17, 28.48], [-3.01, 9.82, 28.53], [5.51, 7.19, 28.56], [-5.47, 9.8, 28.51], [-1.31, 12.74, 29.82], [1.28, 4.23, 29.79], [-0.02, 1.27, 29.78], [0.01, 7.26, 29.78], [-2.1, 10.61, 30.65], [2.14, 6.38, 30.57], [-6.4, 10.57, 30.63], [-2.07, 14.88, 30.69], [-4.29, 11.45, 31.45], [4.25, 5.42, 31.5], [-2.81, 8.55, 31.72], [3.05, 8.49, 31.3], [1.58, 7.29, 32.93], [-1.13, 13.98, 32.86], [-1.13, 2.92, 7.29], [1.12, 11.42, 7.29], [3.05, 8.48, 8.64], [5.44, 8.48, 8.64], [-4.25, 5.4, 8.94], [4.24, 11.61, 9.03], [-6.32, 6.41, 9.53], [6.36, 10.6, 9.43], [-2.17, 6.41, 9.53], [2.13, 10.61, 9.43], [-0.0, 7.28, 10.24], [-0.0, 9.73, 10.24], [1.26, 12.75, 10.25], [-1.26, 4.26, 10.25], [-5.49, 7.23, 11.57], [5.48, 9.78, 11.56], [-3.01, 7.22, 11.57], [3.01, 9.78, 11.56], [-1.28, 4.24, 12.74], [1.28, 12.73, 12.74], [0.0, 9.73, 12.83], [0.0, 15.75, 12.83], [-2.12, 2.12, 13.66], [2.12, 14.86, 13.66], [2.12, 10.62, 13.66], [-2.12, 6.37, 13.66], [4.25, 11.51, 14.49], [-4.25, 5.48, 14.49], [5.54, 8.49, 14.55], [2.95, 8.49, 14.55], [-1.23, 2.95, 15.78], [1.23, 14.03, 15.78], [1.23, 11.45, 15.78], [-1.23, 5.54, 15.78], [2.95, 8.49, 17.01], [5.54, 8.49, 17.01], [-4.25, 5.48, 17.07], [4.25, 11.51, 17.07], [2.12, 14.86, 17.9], [-2.12, 2.12, 17.9], [-2.12, 6.37, 17.9], [2.12, 10.62, 17.9], [0.0, 15.75, 18.73], [0.0, 9.73, 18.73], [1.29, 12.74, 18.79], [-1.29, 4.25, 18.79], [-5.48, 7.2, 20.03], [5.48, 9.79, 20.03], [-3.01, 7.2, 20.03], [3.01, 9.79, 20.03], [-1.29, 4.25, 21.26], [1.29, 12.74, 21.26], [0.0, 9.73, 21.32], [0.0, 15.75, 21.32], [6.37, 10.62, 22.15], [2.12, 14.86, 22.15], [2.12, 10.62, 22.15], [-2.12, 6.37, 22.15], [4.25, 11.51, 22.98], [-4.25, 5.48, 22.98], [5.54, 8.49, 23.04], [-5.54, 8.49, 23.04], [-1.23, 2.95, 24.27], [1.23, 14.03, 24.27], [1.23, 11.45, 24.27], [-1.23, 5.54, 24.27], [2.95, 8.49, 25.51], [5.54, 8.49, 25.51], [-4.25, 5.48, 25.57], [4.25, 11.51, 25.57], [2.12, 14.86, 26.4], [6.37, 10.62, 26.4], [-2.12, 6.37, 26.4], [2.12, 10.62, 26.4], [-0.0, 15.76, 27.15], [0.0, 9.73, 27.21], [1.3, 12.73, 27.31], [-1.32, 4.24, 27.34], [-5.48, 7.25, 28.49], [5.5, 9.78, 28.56], [-2.99, 7.26, 28.51], [3.05, 9.78, 28.49], [-1.27, 4.21, 29.85], [1.28, 12.73, 29.81], [0.02, 9.72, 29.79], [-0.0, 15.72, 29.71], [6.37, 10.57, 30.69], [-6.38, 6.4, 30.62], [2.14, 10.6, 30.62], [-2.11, 6.4, 30.63], [4.26, 11.61, 31.55], [-4.24, 5.15, 30.24], [5.53, 8.52, 31.83], [-5.53, 8.49, 31.59], [1.39, 13.99, 32.89], [-1.25, 5.49, 32.83], [1.88, 7.21, 46.62], [5.27, 8.9, 46.62], [4.43, 6.36, 44.7], [2.73, 9.75, 44.74], [5.28, 8.91, 42.89], [1.88, 7.2, 42.89], [2.72, 9.75, 41.11], [4.42, 6.36, 41.11], [1.87, 7.21, 39.27], [5.27, 8.91, 39.27], [4.45, 6.45, 37.41], [2.73, 9.77, 37.37], [5.68, 8.84, 35.26], [1.77, 7.02, 35.58], [2.72, 10.09, 33.75], [4.32, 6.46, 33.95], [-1.52, 14.0, 46.62], [-6.62, 7.2, 46.62], [1.03, 13.15, 44.7], [7.82, 8.05, 44.74], [-6.61, 7.21, 42.89], [-1.51, 14.0, 42.89], [7.82, 8.06, 41.11], [1.03, 13.15, 41.11], [-1.52, 14.0, 39.27], [-6.62, 7.21, 39.27], [1.0, 13.1, 37.47], [7.87, 8.06, 37.46], [-6.72, 7.11, 35.37], [-1.44, 14.33, 35.48], [0.04, 16.83, 32.52], [0.13, 11.45, 32.17], [0.18, 2.11, 46.62], [3.58, 3.8, 46.62], [-5.76, 9.75, 44.7], [1.03, 4.65, 44.74], [3.58, 3.81, 42.89], [0.18, 2.11, 42.89], [1.03, 4.66, 41.11], [-5.77, 9.75, 41.11], [0.18, 2.11, 39.27], [3.57, 3.81, 39.27], [-5.77, 9.7, 37.31], [0.93, 4.62, 37.45], [3.41, 3.92, 35.76], [0.16, 2.0, 35.42], [1.52, 4.25, 32.89], [-5.6, 9.77, 33.91], [-3.22, 8.9, 46.62], [0.18, 10.6, 46.62], [-0.67, 8.06, 44.7], [-2.37, 11.45, 44.74], [0.18, 10.61, 42.89], [-3.21, 8.9, 42.89], [-2.37, 11.45, 41.11], [-0.67, 8.06, 41.11], [-3.22, 8.91, 39.27], [0.18, 10.6, 39.27], [-0.66, 8.11, 37.48], [-2.39, 11.48, 37.43], [0.02, 10.64, 35.54], [-3.2, 8.72, 35.62], [-2.6, 11.46, 33.78], [-0.81, 8.18, 33.69], [3.58, 12.3, 46.62], [-1.52, 5.5, 46.62], [-2.37, 2.96, 44.7], [-4.07, 6.35, 44.74], [-1.52, 5.51, 42.89], [3.58, 12.3, 42.89], [-4.07, 6.36, 41.11], [-2.37, 2.96, 41.11], [3.57, 12.3, 39.27], [-1.52, 5.51, 39.27], [-2.36, 2.9, 37.35], [-4.07, 6.39, 37.45], [-1.47, 5.56, 35.46], [3.68, 12.54, 35.73], [-4.18, 6.26, 33.12], [-2.2, 2.99, 33.41]], "largest_force_eV_per_A": 0.026}, "notes_on_the_results": {"warnings": ["Alone, the slab of IrAs₃ has states deep in its gap, as a face that isn't fully reconstructed does. Its bare levels, the dipole and the work may therefore be far from a real surface's, and so may the line-up where the crystals hardly bond.", "The Fermi level has reached r²SCAN's own valence band, whose carriers hold it back, so the barriers are less sure. The edges are read just behind the relaxed atoms.", "A negative barrier's size isn't reliable, since the edges were corrected after the charge had settled, and the k-mesh misses the band's extremum. It means that there is little or no barrier, and that the other is about the gap.", "The joined cell has rearranged, moving an atom of As in IrAs₃ by 1.8 Å and an atom of Mg in LaMg₃ by 2.5 Å, and another search could end elsewhere.", "The crystals have begun to react or mix, and the values include that. These atoms have lost at least half of their shortest bonds to their own crystal, and are bonded to the other: 1 As of IrAs₃ (from As to Mg).", "Alone, the slab of IrAs₃ has rearranged, moving an atom of As by 1.7 Å, much as in the joined cell. Its bare levels are that slab's, and the work is measured against it."]}, "run_times": ["structure search with the learned potential PET-MAD and D3 (272 atoms): 672 s on 16 vCPUs (AMD EPYC).", "r²SCAN+rVV10 potentials and edges of a bulk crystal in our DFT code (16 atoms): 7 s on 16 vCPUs (AMD EPYC).", "HSE06 band edges of a bulk crystal in our DFT code (16 atoms): 31 s on 16 vCPUs (AMD EPYC).", "r²SCAN+rVV10 relaxation of a slab in our DFT code, 2 runs (272 atoms): 564 to 715 s each on 60 vCPUs (Intel Xeon).", "r²SCAN+rVV10 single point of a slab in our DFT code, 3 runs (192 to 272 atoms): 338 to 1,146 s each on 60 vCPUs (AMD EPYC, Intel Xeon).", "r²SCAN+rVV10 relaxation of a slab in our DFT code, 3 runs (80 to 192 atoms): 72 to 3,142 s each on 16 vCPUs (Intel Xeon).", "r²SCAN+rVV10 single point of a slab in our DFT code, 3 runs (80 to 192 atoms): 78 to 719 s each on 16 vCPUs (Intel Xeon).", "r²SCAN+rVV10 relaxation of a slab in our DFT code, with no result as it stopped with an error, 4 runs: 365 to 436 s each on 16 vCPUs (Intel Xeon).", "r²SCAN+rVV10 single point of a slab in our DFT code, with no result as it stopped with an error, 2 runs: 628 to 690 s each on 16 vCPUs (Intel Xeon)."]}